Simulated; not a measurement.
{"material": "Pnma Ir₃Si₄(100) on Imma Zn₂SnO₄(011) [spinel (111)]", "family": "metals on semiconductors and insulators", "design": {"substrate": "Zn2SnO4", "film": "Ir3Si4", "fit": 1}, "method": "One abrupt interface between two stoichiometric slabs in vacuum, at 0 K, with the film strained to the substrate. Indices are on the axes of each space group's standard setting. Each crystal was relaxed beforehand in r²SCAN+rVV10 in VASP. The learned potential PET-MAD ranked its faces and endings, and with D3 chose the arrangement, and but for magnetic metals and some other magnets set the film's thinning and inner displacements and each slab's far face, which DFT holds as they are. r²SCAN+rVV10 in our DFT code (PAW, 480 eV, dipole correction) relaxed up to 6 Å on each side of the interface, and the same atoms of each slab alone, for up to three pairs of endings. The values are those of the pair with the highest work of separation less the cost of its two cuts, which is the potential's less what the bare slabs gain in DFT. Band edges are those of the unstrained bulk crystals in HSE06, plus any spin–orbit shift from r²SCAN in VASP, lined up by the atoms' potentials in each slab's middle, and followed to the interface along any field there.", "check_against_measurements": {"summary": "The barriers were compared with published measurements on 249 pairs, whatever face was measured and with a pair's two barriers related by its measured gap, and were 0.45 eV off for electrons and 0.53 for holes (root mean square), with the largest misses on wide gaps. Their differences between two substrates under one metal beat predicting none, though for electrons only narrowly without the gaps of over 5 eV, but those between two metals on one substrate didn't: they were 0.44 eV off against 0.38, though 70% of those measured at 0.2 eV or more had the right sign. The works were compared with those of 62 pairs, mostly from liquid drops on ceramics or glass and then raised by 28% (the median by which the solid metals' calculated surface energies exceed their liquids' measured surface tensions), and were 0.76 J/m² too high on average, most of all on nitrides, SiC and diamond, and their differences were worse than predicting none (1.04 against 0.54 J/m²). The dipole is unchecked. Where two metals' barriers were calculated to differ by 0.65 eV or more, the measured difference was typically a third of that, so a ranking of metals is the calculation's, and may not hold in real contacts. The 25 electron barriers that were calculated at 0.6 eV or less, with 1.5 eV or more for holes, were 0.5 eV too low on average. About a fifth of the library was added after this comparison: most of its magnets, ordered alloys and semimetals, every crystal of over 24 atoms, and those with Pr, Nd or a noble gas. Eleven electron barriers with those metals, seven of them Cr's, were then 0.77 eV off, or 0.43 without Cr on BN, which was 2.2 eV too low. Three more were stopped unfinished.", "properties": {"electron barrier": {"bar": "missed, with an error in a change of substrate of 0.63 eV, against a bar of 0.40 and 1.31 for predicting no change", "least_change_taken_as_resolved": "0.65 eV"}, "hole barrier": {"bar": "missed, with an error in a change of substrate of 0.80 eV, against a bar of 0.40 and 1.71 for predicting no change", "least_change_taken_as_resolved": "0.8 eV"}}, "failed": {"a barrier's change between two metals on one substrate": "an error of 0.44 eV, against a bar of 0.40 and 0.38 for predicting no change", "work of separation": "an error in a change of 1.04 J/m², against a bar of 0.45 and 0.54 for predicting no change"}}, "known_limit": "Against measurements of liquid metals on crystals with a gap, this method's works of separation did worse than predicting no change. They are those of ideal, clean faces, and can be many times the measured ones, above all on diamond, SiC and nitrides. Our DFT code often warns that a k-mesh, which is shifted off Γ, lacks the crystal's symmetry. For 107 bulk crystals with that warning, the HSE06 gaps were within 0.1 eV of VASP's. Its effect on the slabs is untested.", "warnings": ["Zn₂SnO₄ is a small ordered cell, which stands for a crystal whose mixed atoms are usually disordered. Its gap and band edges may differ from a random one's by a few tenths of an eV.", "Only those faces of Ir₃Si₄ that have small cells were tried, so it may have one of lower energy.", "Nothing tests how far the two crystals would react in time, or whether this interface could be grown. Other faces, endings or oxygen contents can give very different values."], "caution": "Some of these results are doubtful; see the notes after them.", "substrate": {"formula": "Zn2SnO4", "space_group": "Imma", "lattice_lengths_A": [5.984, 6.236, 8.66], "face": "(011)", "cells_in_the_ending": 2, "outer_planes_before_relaxing": "O₄, Zn₂ at 0.7 Å, Sn₂ at 1.3 Å, Zn₂ at 1.8 Å", "on_the_relaxed_bare_face": "each element's outermost atom lies at a depth of 0.0 Å for O, 0.7 Å for Zn and 1.1 Å for Sn", "hse06_gap_eV": 2.82, "r2scan_rvv10_gap_without_spin_orbit_coupling_eV": 1.53, "spin_orbit_coupling_included": true, "bare_ionisation_energy_eV": 8.04, "bare_electron_affinity_eV": 5.23}, "film": {"formula": "Ir3Si4", "space_group": "Pnma", "lattice_lengths_A": [18.859, 3.691, 5.79], "face": "(100)", "cells_in_the_ending": 1, "outer_planes_before_relaxing": "Si, Si at 1.0 Å, Ir₂ at 1.6 Å, Si at 2.6 Å", "on_the_relaxed_bare_face": "each element's outermost atom lies at a depth of 0.0 Å for Si and 1.5 Å for Ir", "note": "The lattice lengths are the unstrained crystal's, and the bare levels the strained film's.", "bare_work_function_eV": 4.63}, "fit": "3 cells of Ir₃Si₄(100) on 2 of Zn₂SnO₄(011), with [001] along [100], in 63.9 Å² and 224 atoms; the film is strained by +3.4% and −3.6% in the plane and +0.4% along its normal", "values": {"electron_barrier_eV": -0.06, "hole_barrier_eV": 2.88, "work_of_separation_J_per_m2": 3.52, "shortest_distance_across_A": 1.64, "interface_dipole_eV": -0.53}, "standard_errors": {"work_of_separation_J_per_m2": 0.01, "electron_barrier_eV": 0.2, "hole_barrier_eV": 0.2, "interface_dipole_eV": 0.27}, "definitions": {"electron_barrier_eV": "The substrate's conduction edge less the Fermi level.", "hole_barrier_eV": "The Fermi level less the substrate's valence edge.", "work_of_separation_J_per_m2": "The energy to part the interface into two relaxed slabs, with the film still strained.", "shortest_distance_across_A": "The shortest distance between an atom of the substrate and one of the film.", "interface_dipole_eV": "How far joining raises the film's levels against the substrate's, from where a common vacuum level puts them.", "standard_errors": "Rough allowances for tied endings, a field in a slab, charge in r²SCAN's bands or a semimetal's gap on the k-mesh. They aren't statistical, and leave out the method's own error."}, "search": ["the learned potential PET-MAD, with D3's dispersion, relaxed 120 placings of 9 pairs of endings, and has a work of separation of 3.39 J/m² for this one", "Zn₂SnO₄(011) is made neutral by a partly filled outer plane, and ends, before relaxing and in 2 cells of its face, in O₄, Zn₂ at 0.7 Å, Sn₂ at 1.3 Å, Zn₂ at 1.8 Å", "Ir₃Si₄ ends, before relaxing and in one cell of its face, in Si, Si at 1.0 Å, Ir₂ at 1.6 Å, Si at 2.6 Å", "Zn₂SnO₄'s indices are on its ordered cell's axes, and its (011) is the (111) face of its parent spinel"], "other_endings": ["in the same DFT with Zn₂SnO₄ ending in another arrangement of the same planes, which ranks 0.01 J/m² behind: electron barrier −0.06 eV, hole barrier 2.88 eV, dipole −0.89 eV and work of separation 3.50 J/m², with a bare ionisation energy of 8.40 eV for Zn₂SnO₄ and Si–O nearest across (its joined cell's furthest atom, of O, moved 2.01 Å; less sure, for charge in r²SCAN's own bands, a negative barrier, a rearranged joined cell and a rearranged bare slab)", "in the same DFT with Zn₂SnO₄ ending in O₄, Zn₄Sn₂ at 1.3 Å, O₈ at 2.5 Å, which ranks 0.33 J/m² behind: electron barrier −0.23 eV, hole barrier 3.04 eV, dipole −0.40 eV and work of separation 3.19 J/m², with a bare ionisation energy of 8.07 eV for Zn₂SnO₄ and Si–O nearest across (its joined cell's furthest atom, of O, moved 1.40 Å; less sure, for charge in r²SCAN's own bands, a negative barrier, a rearranged joined cell and a rearranged bare slab)", "another pair of endings ties with the first, in this ranking or in the potential's alone, so its values could have come first"], "bonding": "shortest distance across 1.64 Å (Si–O, the film's atom first); contacts within 1.17 times their covalent radii and 0.7 Å of both atoms' shortest: Si–O 6.3 per nm² at 1.64–1.73 Å, Si–Sn 1.6 per nm² at 2.62 Å", "structure": {"cell_A": [[5.984, 0.0, 0.0], [0.0, 10.671, 0.0], [0.0, 0.0, 57.6]], "symbols": "O O O O Zn Zn Sn Zn Zn Sn O O O O O O O O Zn Zn Sn Sn Zn Zn O O O O O O O O Zn Zn Sn Zn Zn Sn O O O O O O O O Zn Zn Sn Sn Zn Zn O O O O O O O O Zn Zn Sn Zn Zn Sn O O O O O O O O Zn Zn Sn Sn Zn Zn O O O O O O O O Zn Zn Sn Zn Zn Sn O O O O O O O O Zn Zn Sn Sn Zn Zn O O O O O O O O Zn Zn Sn Zn Zn Sn O O O O O O O O Zn Zn Sn Sn Zn Zn O O O O Si Ir Ir Si Si Si Ir Ir Si Si Ir Ir Si Si Si Ir Ir Si Si Si Ir Ir Si Si Ir Ir Si Si Si Ir Ir Si Si Si Ir Ir Si Si Ir Ir Si Si Si Ir Ir Si Si Si Ir Ir Si Si Ir Ir Si Si Si Ir Ir Si Si Si Ir Ir Si Si Ir Ir Si Si Si Ir Ir Si Si Si Ir Ir Si Si Ir Ir Si Si", "substrate_atoms": 140, "positions_from_the_learned_potential_A": [[0.38, 3.17, 6.68], [3.38, 8.5, 6.69], [0.37, 6.5, 6.82], [3.37, 1.16, 6.82], [4.82, 7.54, 7.47], [1.79, 7.5, 7.86], [0.21, 4.78, 7.88], [1.83, 2.2, 7.48], [4.78, 2.17, 7.86], [3.2, 10.11, 7.88], [5.82, 3.26, 9.15], [2.81, 8.6, 9.16], [3.01, 3.03, 8.95], [0.01, 8.36, 8.95], [4.65, 5.86, 8.91], [1.53, 5.8, 9.13], [1.66, 0.53, 8.91], [4.52, 0.46, 9.13], [3.15, 4.82, 9.79], [0.16, 10.16, 9.79], [0.01, 6.79, 10.26], [3.0, 1.45, 10.26], [5.98, 3.35, 11.04], [2.99, 8.69, 11.04], [4.37, 2.32, 11.61], [1.61, 2.33, 11.58], [1.37, 7.66, 11.61], [4.6, 7.67, 11.58], [5.98, 5.23, 11.6], [2.98, 10.56, 11.6], [3.01, 4.96, 11.75], [0.02, 10.3, 11.75], [1.5, 5.92, 12.85], [4.49, 5.92, 12.85], [2.99, 3.25, 12.85], [4.49, 0.58, 12.85], [1.5, 0.58, 12.85], [0.0, 8.59, 12.85], [2.99, 1.54, 13.96], [0.0, 6.87, 13.96], [0.0, 1.33, 14.1], [2.99, 6.67, 14.1], [1.59, 4.17, 14.11], [4.39, 4.17, 14.11], [4.59, 9.5, 14.11], [1.4, 9.5, 14.11], [0.0, 3.17, 14.83], [2.99, 8.51, 14.83], [2.99, 5.07, 15.38], [0.0, 10.41, 15.38], [2.99, 1.64, 15.93], [0.0, 6.98, 15.93], [1.4, 0.65, 16.65], [4.59, 0.65, 16.65], [4.39, 5.98, 16.65], [1.59, 5.98, 16.65], [2.99, 3.48, 16.66], [0.0, 8.82, 16.66], [0.0, 3.28, 16.81], [2.99, 8.61, 16.81], [4.49, 4.23, 17.91], [1.5, 4.23, 17.91], [0.0, 1.56, 17.91], [1.5, 9.56, 17.91], [4.49, 9.56, 17.91], [2.99, 6.9, 17.91], [0.0, 10.52, 19.02], [2.99, 5.18, 19.02], [2.99, 10.31, 19.16], [0.0, 4.98, 19.16], [4.59, 2.48, 19.17], [1.4, 2.48, 19.17], [1.59, 7.81, 19.17], [4.39, 7.81, 19.17], [2.99, 1.48, 19.89], [0.0, 6.82, 19.89], [0.0, 3.38, 20.44], [2.99, 8.72, 20.44], [0.0, 10.62, 20.99], [2.99, 5.29, 20.99], [4.39, 9.63, 21.71], [1.59, 9.63, 21.71], [1.4, 4.29, 21.71], [4.59, 4.29, 21.71], [0.0, 1.79, 21.72], [2.99, 7.13, 21.72], [2.99, 1.58, 21.87], [0.0, 6.92, 21.87], [1.5, 2.54, 22.97], [4.49, 2.54, 22.97], [2.99, 10.54, 22.97], [4.49, 7.87, 22.97], [1.5, 7.87, 22.97], [0.0, 5.21, 22.97], [2.99, 8.83, 24.08], [0.0, 3.49, 24.08], [0.0, 8.62, 24.22], [2.99, 3.28, 24.22], [1.59, 0.79, 24.23], [4.39, 0.79, 24.23], [4.59, 6.12, 24.23], [1.4, 6.12, 24.23], [0.0, 10.46, 24.95], [2.99, 5.12, 24.95], [2.99, 1.69, 25.5], [0.0, 7.03, 25.5], [2.99, 8.93, 26.05], [0.0, 3.59, 26.05], [1.42, 7.91, 26.79], [4.58, 7.94, 26.8], [4.4, 2.59, 26.81], [1.59, 2.61, 26.78], [3.0, 0.09, 26.8], [5.97, 5.42, 26.79], [0.01, 10.58, 26.92], [2.98, 5.23, 26.94], [4.5, 0.83, 28.05], [1.47, 0.82, 28.0], [0.04, 8.87, 28.01], [1.47, 6.14, 28.0], [4.45, 6.15, 28.01], [2.99, 3.52, 28.04], [5.94, 7.09, 29.04], [2.93, 1.79, 29.08], [2.92, 6.84, 29.33], [0.02, 1.52, 29.36], [4.65, 9.78, 29.29], [1.44, 9.69, 29.32], [1.57, 4.4, 29.36], [4.35, 4.39, 29.39], [3.06, 8.74, 29.78], [5.92, 3.37, 29.96], [5.93, 10.66, 30.76], [2.8, 5.37, 30.71], [5.71, 7.13, 30.89], [2.45, 1.92, 30.9], [1.03, 6.21, 31.87], [4.03, 0.96, 31.5], [4.19, 8.15, 31.46], [0.97, 2.82, 31.74], [1.23, 1.06, 50.92], [5.75, 2.84, 50.52], [3.18, 1.06, 49.47], [1.62, 2.84, 49.12], [4.9, 2.84, 48.38], [2.17, 1.06, 47.36], [0.81, 2.84, 46.77], [4.43, 1.06, 46.72], [3.11, 2.84, 45.69], [0.11, 1.06, 44.99], [1.44, 2.85, 43.95], [3.81, 1.04, 43.89], [5.17, 2.82, 43.32], [1.95, 1.06, 42.32], [4.61, 1.07, 41.55], [0.29, 2.85, 41.2], [2.67, 1.08, 40.01], [4.33, 2.85, 39.66], [1.0, 2.85, 38.89], [3.78, 1.07, 37.87], [5.13, 2.85, 37.31], [1.5, 1.08, 37.31], [2.87, 2.85, 36.24], [5.9, 1.14, 35.44], [4.6, 2.95, 34.42], [2.17, 1.2, 34.53], [0.86, 2.88, 33.43], [4.0, 1.04, 33.13], [1.23, 8.17, 50.92], [5.75, 9.95, 50.52], [3.18, 8.18, 49.47], [1.62, 9.96, 49.12], [4.9, 9.95, 48.38], [2.17, 8.18, 47.36], [0.81, 9.96, 46.77], [4.43, 8.18, 46.72], [3.11, 9.96, 45.69], [0.11, 8.17, 44.99], [1.44, 9.96, 43.95], [3.81, 8.16, 43.89], [5.17, 9.94, 43.32], [1.95, 8.17, 42.32], [4.61, 8.18, 41.55], [0.29, 9.96, 41.2], [2.67, 8.19, 40.01], [4.33, 9.97, 39.66], [1.0, 9.97, 38.89], [3.77, 8.19, 37.86], [5.12, 9.97, 37.35], [1.51, 8.18, 37.31], [2.8, 9.98, 36.21], [5.93, 8.14, 35.44], [4.56, 9.96, 34.56], [2.18, 8.17, 34.51], [0.88, 10.01, 33.76], [3.98, 8.2, 33.08], [1.23, 4.61, 50.92], [5.75, 6.39, 50.52], [3.18, 4.62, 49.47], [1.62, 6.4, 49.12], [4.9, 6.4, 48.38], [2.17, 4.62, 47.36], [0.81, 6.4, 46.77], [4.43, 4.62, 46.72], [3.11, 6.4, 45.69], [0.11, 4.62, 44.99], [1.44, 6.4, 43.95], [3.81, 4.6, 43.89], [5.17, 6.38, 43.32], [1.95, 4.62, 42.32], [4.61, 4.63, 41.55], [0.29, 6.41, 41.2], [2.67, 4.63, 40.01], [4.33, 6.41, 39.66], [1.0, 6.41, 38.89], [3.79, 4.64, 37.87], [5.13, 6.42, 37.32], [1.51, 4.63, 37.33], [2.84, 6.4, 36.19], [0.0, 4.64, 35.45], [4.59, 6.37, 34.49], [2.21, 4.54, 34.57], [0.95, 6.33, 33.56], [3.87, 4.69, 32.95]], "relaxed_positions_A": [[0.38, 3.17, 6.68], [3.38, 8.5, 6.69], [0.37, 6.5, 6.82], [3.37, 1.16, 6.82], [4.82, 7.54, 7.47], [1.79, 7.5, 7.86], [0.21, 4.78, 7.88], [1.83, 2.2, 7.48], [4.78, 2.17, 7.86], [3.2, 10.11, 7.88], [5.82, 3.26, 9.15], [2.81, 8.6, 9.16], [3.01, 3.03, 8.95], [0.01, 8.36, 8.95], [4.65, 5.86, 8.91], [1.53, 5.8, 9.13], [1.66, 0.53, 8.91], [4.52, 0.46, 9.13], [3.15, 4.82, 9.79], [0.16, 10.16, 9.79], [0.01, 6.79, 10.26], [3.0, 1.45, 10.26], [5.98, 3.35, 11.04], [2.99, 8.69, 11.04], [4.37, 2.32, 11.61], [1.61, 2.33, 11.58], [1.37, 7.66, 11.61], [4.6, 7.67, 11.58], [5.98, 5.23, 11.6], [2.98, 10.56, 11.6], [3.01, 4.96, 11.75], [0.02, 10.3, 11.75], [1.5, 5.92, 12.85], [4.49, 5.92, 12.85], [2.99, 3.25, 12.85], [4.49, 0.58, 12.85], [1.5, 0.58, 12.85], [0.0, 8.59, 12.85], [2.99, 1.54, 13.96], [0.0, 6.87, 13.96], [0.0, 1.33, 14.1], [2.99, 6.67, 14.1], [1.59, 4.17, 14.11], [4.39, 4.17, 14.11], [4.59, 9.5, 14.11], [1.4, 9.5, 14.11], [0.0, 3.17, 14.83], [2.99, 8.51, 14.83], [2.99, 5.07, 15.38], [0.0, 10.41, 15.38], [2.99, 1.64, 15.93], [0.0, 6.98, 15.93], [1.4, 0.65, 16.65], [4.59, 0.65, 16.65], [4.39, 5.98, 16.65], [1.59, 5.98, 16.65], [2.99, 3.48, 16.66], [0.0, 8.82, 16.66], [0.0, 3.28, 16.81], [2.99, 8.61, 16.81], [4.49, 4.23, 17.91], [1.5, 4.23, 17.91], [0.0, 1.56, 17.91], [1.5, 9.56, 17.91], [4.49, 9.56, 17.91], [2.99, 6.9, 17.91], [0.0, 10.52, 19.02], [2.99, 5.18, 19.02], [2.99, 10.31, 19.16], [0.0, 4.98, 19.16], [4.59, 2.48, 19.17], [1.4, 2.48, 19.17], [1.59, 7.81, 19.17], [4.39, 7.81, 19.17], [2.99, 1.48, 19.89], [0.0, 6.82, 19.89], [0.0, 3.38, 20.44], [2.99, 8.72, 20.44], [0.0, 10.62, 20.99], [2.99, 5.29, 20.99], [4.39, 9.63, 21.71], [1.59, 9.63, 21.71], [1.4, 4.29, 21.71], [4.59, 4.29, 21.71], [0.0, 1.79, 21.72], [2.99, 7.13, 21.72], [2.99, 1.58, 21.87], [0.0, 6.92, 21.87], [1.5, 2.54, 22.97], [4.49, 2.54, 22.97], [2.99, 10.54, 22.97], [4.49, 7.87, 22.97], [1.5, 7.87, 22.97], [0.0, 5.21, 22.97], [2.99, 8.83, 24.08], [0.0, 3.49, 24.08], [0.0, 8.62, 24.22], [2.99, 3.28, 24.22], [1.59, 0.79, 24.23], [4.39, 0.79, 24.23], [4.59, 6.12, 24.23], [1.4, 6.12, 24.23], [0.0, 10.46, 24.95], [2.99, 5.12, 24.95], [2.99, 1.69, 25.5], [0.0, 7.03, 25.5], [2.99, 8.93, 26.05], [0.0, 3.59, 26.05], [1.41, 7.91, 26.76], [4.59, 7.94, 26.78], [4.39, 2.59, 26.79], [1.6, 2.62, 26.77], [3.0, 0.1, 26.78], [5.98, 5.43, 26.78], [0.01, 10.58, 26.9], [2.99, 5.23, 26.94], [4.49, 0.84, 28.05], [1.47, 0.82, 28.01], [0.03, 8.87, 28.0], [1.48, 6.15, 28.01], [4.46, 6.13, 28.04], [3.0, 3.53, 28.04], [5.94, 7.11, 29.03], [2.93, 1.79, 29.07], [2.92, 6.83, 29.34], [0.01, 1.52, 29.34], [4.65, 9.78, 29.25], [1.44, 9.69, 29.27], [1.57, 4.4, 29.35], [4.36, 4.38, 29.37], [3.05, 8.74, 29.78], [5.93, 3.37, 29.97], [5.91, 10.66, 30.74], [2.77, 5.37, 30.75], [5.69, 7.21, 30.89], [2.43, 1.9, 30.9], [1.03, 6.28, 31.82], [4.0, 0.94, 31.48], [4.15, 8.2, 31.44], [0.99, 2.85, 31.72], [1.25, 1.08, 50.91], [5.78, 2.86, 50.52], [3.21, 1.09, 49.46], [1.65, 2.86, 49.12], [4.92, 2.86, 48.37], [2.19, 1.09, 47.36], [0.83, 2.86, 46.77], [4.46, 1.08, 46.71], [3.13, 2.86, 45.68], [0.14, 1.08, 44.99], [1.46, 2.87, 43.94], [3.83, 1.06, 43.88], [5.19, 2.85, 43.32], [1.98, 1.08, 42.31], [4.63, 1.09, 41.54], [0.31, 2.87, 41.19], [2.69, 1.1, 40.01], [4.35, 2.88, 39.66], [1.02, 2.88, 38.89], [3.8, 1.1, 37.87], [5.14, 2.88, 37.29], [1.53, 1.11, 37.29], [2.88, 2.88, 36.2], [5.91, 1.16, 35.45], [4.61, 2.92, 34.38], [2.15, 1.18, 34.51], [0.88, 2.91, 33.43], [3.98, 1.04, 33.12], [1.25, 8.2, 50.91], [5.78, 9.97, 50.52], [3.21, 8.2, 49.46], [1.65, 9.98, 49.12], [4.92, 9.98, 48.37], [2.19, 8.2, 47.36], [0.83, 9.98, 46.77], [4.46, 8.2, 46.71], [3.13, 9.98, 45.68], [0.14, 8.2, 44.99], [1.46, 9.98, 43.94], [3.83, 8.18, 43.88], [5.19, 9.96, 43.32], [1.98, 8.2, 42.31], [4.63, 8.21, 41.54], [0.31, 9.99, 41.19], [2.69, 8.21, 40.01], [4.35, 9.99, 39.66], [1.02, 9.99, 38.89], [3.8, 8.21, 37.87], [5.14, 9.99, 37.34], [1.54, 8.21, 37.29], [2.84, 10.0, 36.21], [5.94, 8.17, 35.46], [4.61, 9.98, 34.55], [2.16, 8.19, 34.5], [0.89, 10.02, 33.76], [3.96, 8.25, 33.07], [1.25, 4.64, 50.91], [5.78, 6.42, 50.52], [3.21, 4.64, 49.46], [1.65, 6.42, 49.12], [4.92, 6.42, 48.37], [2.19, 4.64, 47.36], [0.83, 6.42, 46.77], [4.46, 4.64, 46.71], [3.13, 6.42, 45.68], [0.14, 4.64, 44.99], [1.46, 6.43, 43.94], [3.83, 4.62, 43.88], [5.19, 6.4, 43.32], [1.98, 4.64, 42.31], [4.63, 4.65, 41.54], [0.31, 6.43, 41.19], [2.69, 4.66, 40.01], [4.35, 6.43, 39.66], [1.02, 6.43, 38.89], [3.8, 4.66, 37.86], [5.15, 6.44, 37.3], [1.53, 4.65, 37.3], [2.86, 6.43, 36.18], [-0.01, 4.66, 35.42], [4.62, 6.43, 34.44], [2.19, 4.61, 34.55], [0.94, 6.37, 33.54], [3.92, 4.71, 33.0]], "largest_force_eV_per_A": 0.038}, "notes_on_the_results": {"warnings": ["Zn₂SnO₄'s bare levels, and so the dipole, are those of its partly filled plane, and may be far from a real surface's. So may the line-up, where the crystals hardly bond.", "The Fermi level has reached r²SCAN's own conduction band, whose carriers hold it back, so the barriers are less sure. The edges are read just behind the relaxed atoms.", "A negative barrier's size isn't reliable, since the edges were corrected after the charge had settled, and the k-mesh misses the band's extremum. It means that there is little or no barrier, and that the other is about the gap.", "The joined cell has rearranged, moving an atom of O in Zn₂SnO₄ by 2.2 Å, and another search could end elsewhere.", "Alone, the slab of Zn₂SnO₄ has rearranged, moving an atom of O by 2.9 Å. Its bare levels are that slab's, and the work is measured against it."]}, "run_times": ["structure search with the learned potential PET-MAD and D3 (224 atoms): 1,482 s on 16 vCPUs (AMD EPYC).", "r²SCAN+rVV10 potentials and edges of a bulk crystal in our DFT code (14 atoms): 10 s on 16 vCPUs (AMD EPYC).", "HSE06 band edges of a bulk crystal in our DFT code (14 atoms): 15 s on 16 vCPUs (AMD EPYC).", "r²SCAN+rVV10 relaxation of a slab in our DFT code, 7 runs (84 to 224 atoms): 156 to 1,701 s each on 16 vCPUs (AMD EPYC, Intel Xeon).", "r²SCAN+rVV10 single point of a slab in our DFT code, 3 runs (224 atoms): 353 to 569 s each on 60 vCPUs (AMD EPYC, Intel Xeon).", "r²SCAN+rVV10 single point of a slab in our DFT code, 4 runs (84 to 140 atoms): 152 to 220 s each on 16 vCPUs (AMD EPYC, Intel Xeon)."]}